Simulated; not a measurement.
{"formula": "Mn3PSe8", "space_group": "R-3m", "property": "orbital make-up of the electronic states", "method": {"name": "r²SCAN+rVV10, with Löwdin's projections of the states", "program": "our DFT code", "known_error": "In our tests on 61 crystals, our DFT code and VASP agreed within 0.05 eV on a centre and 1 point on a share nine times in ten, but another choice of orbitals often changes a share by 10 to 60% of itself, and typically moves a centre by 0.1 eV, or by 0.3 for an early metal's d and 0.7 for a metal's p."}, "notes": ["Our DFT code projects the states on free atoms' orbitals, made orthogonal by Löwdin's method, and our own script averages over energy, so counts and shares are approximate.", "A shell's centre is the mean energy of the middle 80% of its filled states, over all its element's atoms, and its marks are the means around their 10% and 90% points. Its count includes its share of the bonds, so a formally empty shell has one too.", "Energies are from the valence-band top, and states are counted down to −12 eV, or −17 for P 3p and Se 4p. A shell may have gaps between its marks, so its centre is a mean and needn't be a level. Weight in a distant band can pull a mark far out, and the centre too.", "The shares of the highest filled and the lowest empty state are means over any states that are degenerate with them. Those within 0.3 eV can differ, since a flatter band nearby can outweigh that state.", "The rest of the states lies in shells that aren't named, such as most elements' outer s, or in no orbital, as between the atoms. Most metals' empty p shells aren't projected on, so their neighbours' counts and shares take in part of that weight.", "These states are calculated without spin–orbit coupling, which would split Se 4p.", "The remaining notes are on the crystal's structure and ground state.", "r²SCAN+rVV10 can choose the wrong magnetic order, or give one to a crystal that really has none."], "caution": "The crystal's structure or ground state is in some doubt; see the notes after the results.", "values": {"filled_shells": {"Mn 3d": {"electrons_per_atom": 5.4, "centre_eV": -3.45, "lower_mark_eV": -4.9, "upper_mark_eV": -1.9}, "P 3p": {"electrons_per_atom": 2.9, "centre_eV": null, "lower_mark_eV": null, "upper_mark_eV": -2.5}, "Se 4p": {"electrons_per_atom": 4.4, "centre_eV": -3.13, "lower_mark_eV": -5.7, "upper_mark_eV": -0.9}}, "shares_within_0.3_eV_of_the_valence_band_top_percent": {"Se 4p": 70, "Mn 3d": 18, "P 3p": 2, "the rest": 10}, "shares_within_0.3_eV_of_the_conduction_band_bottom_percent": {"Se 4p": 60, "Mn 3d": 27, "P 3p": 1, "the rest": 13}, "shares_of_the_highest_filled_state_percent": {"Se 4p": 44, "Mn 3d": 38, "the rest": 17}, "shares_of_the_lowest_empty_state_percent": {"Se 4p": 56, "Mn 3d": 20, "the rest": 24}}, "structure": {"cell": {"a": 7.059, "c": 17.889}, "sites": [["Mn", "9d", 0.5, 0, 0.5], ["P", "3b", 0, 0, 0.5], ["Se", "6c", 0, 0, 0.2451], ["Se", "18h", 0.1665, 0.8335, 0.0894]], "relaxed_in": "r²SCAN+rVV10", "starting_structure": "a guess, made by putting other elements into another crystal's structure, and relaxing or resizing it with learned potentials"}, "ground_state": {"method": "r²SCAN+rVV10", "program": "our DFT code", "energy_above_hull_meV_per_atom": 34, "magnetic_order": "antiferromagnetic"}, "notes_on_the_results": {"notes": ["Part of P 3p lies far down, among the s bands, which pull its lower mark down to −13.6 eV, and can pull its centre too, which comes out at −6.19 eV, so neither is given as a value.", "The remaining notes are on the crystal's structure and ground state.", "Calculated moments can open a gap as narrow as this crystal's in one that is really a metal, as r²SCAN's do in TaSe₂, though a real gap may also be wider."]}, "run_times": {"this_property": ["Our DFT code, r²SCAN+rVV10 single point with density of states (24 atoms, 6×6×6 k-mesh, 9×9×9 k-mesh for the density of states, spin-polarised): 1.9 min on 16 vCPUs (AMD EPYC)."]}}